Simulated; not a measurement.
{"material": "Cmcm AgCuS(100) on I4₁/amd BaCu₂O₂(112)", "family": "junctions of semiconductors and insulators", "design": {"substrate": "BaCu2O2", "film": "AgCuS", "fit": 1}, "method": "One abrupt interface between two stoichiometric slabs in vacuum, at 0 K, with the film strained to the substrate. Indices are on the axes of each space group's standard setting. Each crystal was relaxed beforehand in r²SCAN+rVV10 in VASP. The learned potential PET-MAD ranked its faces and endings, and with D3 chose the arrangement, and but for magnetic metals and some other magnets set the film's thinning and inner displacements and each slab's far face, which DFT holds as they are. r²SCAN+rVV10 in our DFT code (PAW, 480 eV, dipole correction) relaxed up to 6 Å on each side of the interface, and the same atoms of each slab alone, for up to three pairs of endings. The values are those of the pair with the highest work of separation less the cost of its two cuts, which is the potential's less what the bare slabs gain in DFT. Band edges are those of the unstrained bulk crystals in HSE06, plus any spin–orbit shift from r²SCAN in VASP, lined up by the atoms' potentials in each slab's middle, and followed to the interface along any field there.", "check_against_measurements": {"summary": "The valence offsets were compared with published measurements on 103 pairs, whatever face was measured, and the conduction offsets on 40, many of them derived from measured gaps. They were 0.91 and 0.93 eV off (root mean square). Half of the valence offsets were within 0.38 eV, but 19 missed by over 1 eV, and the worst by 3.9 eV. Sorted afterwards, those with a face that is said to be made neutral by a partly filled plane, or with a warning of a field, did no better than predicting no change, and those with a gap of over 6 eV were about 1.2 eV off. The work and the dipole are unchecked. About a fifth of the library was added after this comparison: most of its magnets, ordered alloys and semimetals, every crystal of over 24 atoms, and those with Pr, Nd or a noble gas.", "properties": {"valence offset": {"bar": "missed, with a mean error in a change of 0.92 eV, against a bar of 0.35 and 1.76 for predicting no change", "least_change_taken_as_resolved": "0.95 eV"}, "conduction offset": {"bar": "missed, with a mean error in a change of 0.70 eV, against a bar of 0.35 and 1.42 for predicting no change", "least_change_taken_as_resolved": "0.95 eV"}}}, "known_limit": "Our DFT code often warns that a k-mesh, which is shifted off Γ, lacks the crystal's symmetry. For 107 bulk crystals with that warning, the HSE06 gaps were within 0.1 eV of VASP's. Its effect on the slabs is untested.", "warnings": ["Nothing tests how far the two crystals would react in time, or whether this interface could be grown. Other faces, endings or oxygen contents can give very different values."], "caution": "Some of these results are doubtful; see the notes after them.", "substrate": {"formula": "BaCu2O2", "space_group": "I4_1/amd", "lattice_lengths_A": [5.693, 5.693, 10.027], "face": "(112)", "cells_in_the_ending": 1, "outer_planes_before_relaxing": "CuO₂, Ba₂Cu₂ at 1.6 Å (the cut goes through a plane of Cu₂O₄, and leaves it partly filled, with CuO₂)", "on_the_relaxed_bare_face": "each element's outermost atom lies at a depth of 0.0 Å for Cu, 0.0 Å for O and 1.2 Å for Ba", "hse06_gap_eV": 2.58, "r2scan_rvv10_gap_without_spin_orbit_coupling_eV": 1.58, "spin_orbit_coupling_included": true, "bare_ionisation_energy_eV": 5.72, "bare_electron_affinity_eV": 3.13}, "film": {"formula": "AgCuS", "space_group": "Cmcm", "lattice_lengths_A": [3.934, 6.718, 8.112], "face": "(100)", "cells_in_the_ending": 1, "outer_planes_before_relaxing": "Ag₂Cu₂S₂, Ag₂Cu₂S₂ at 2.0 Å", "on_the_relaxed_bare_face": "each element's outermost atom lies at a depth of 0.0 Å for S, 0.5 Å for Ag and 1.0 Å for Cu", "note": "The lattice lengths are the unstrained crystal's, and the bare levels the strained film's.", "hse06_gap_eV": 1.13, "r2scan_rvv10_gap_without_spin_orbit_coupling_eV": 0.47, "spin_orbit_coupling_included": true, "bare_ionisation_energy_eV": 5.45, "bare_electron_affinity_eV": 4.32}, "fit": "1 cell of AgCuS(100) on 1 of BaCu₂O₂(112), with [010] along [11-1], in 51.8 Å² and 132 atoms; the film is strained by −0.8% and −4.3% in the plane and +3.0% along its normal", "values": {"valence_offset_eV": 1.29, "conduction_offset_eV": -0.16, "work_of_separation_J_per_m2": 1.25, "shortest_distance_across_A": 1.81, "interface_dipole_eV": 1.02, "alignment": "straddling (type I), with the lower conduction edge in AgCuS and the higher valence edge in AgCuS"}, "standard_errors": {}, "definitions": {"valence_offset_eV": "The film's valence edge less the substrate's.", "conduction_offset_eV": "The film's conduction edge less the substrate's.", "work_of_separation_J_per_m2": "The energy to part the interface into two relaxed slabs, with the film still strained.", "shortest_distance_across_A": "The shortest distance between an atom of the substrate and one of the film.", "interface_dipole_eV": "How far joining raises the film's levels against the substrate's, from where a common vacuum level puts them."}, "search": ["the learned potential PET-MAD, with D3's dispersion, relaxed 32 placings, and has a work of separation of 1.35 J/m² for this one", "BaCu₂O₂ ends, before relaxing and in one cell of its face, in CuO₂, Ba₂Cu₂ at 1.6 Å (the cut goes through a plane of Cu₂O₄, and leaves it partly filled, with CuO₂)", "AgCuS ends, before relaxing and in one cell of its face, in Ag₂Cu₂S₂, Ag₂Cu₂S₂ at 2.0 Å"], "other_endings": [], "bonding": "shortest distance across 1.81 Å (Cu–O, the film's atom first); contacts within 1.17 times their covalent radii and 0.7 Å of both atoms' shortest: Cu–O 3.9 per nm² at 1.81–2.05 Å, S–Cu 1.9 per nm² at 2.17 Å, Cu–Cu 1.9 per nm² at 2.53 Å, Ag–Cu 7.7 per nm² at 2.62–3.21 Å, S–Ba 3.9 per nm² at 3.13–3.26 Å", "structure": {"cell_A": [[6.429, 0.0, 0.0], [0.0, 8.051, 0.0], [0.0, 0.0, 56.0]], "symbols": "O Cu O Ba Ba Cu Cu O O Cu Cu O O Ba Ba Cu Cu O O Cu Cu O O Ba Ba Cu Cu O O Cu Cu O O Ba Ba Cu Cu O O Cu Cu O O Ba Ba Cu Cu O O Cu Cu O O Ba Ba Cu Cu O Cu O Ag Ag Cu Cu S S Ag Ag Cu Cu S S Ag Ag Cu Cu S S Ag Ag Cu Cu S S Ag Ag Cu Cu S S Ag Ag Cu Cu S S Ag Ag Cu Cu S S Ag Ag Cu Cu S S Ag Ag Cu Cu S S Ag Ag Cu Cu S S Ag Ag Cu Cu S S Ag Ag Cu Cu S S", "substrate_atoms": 60, "positions_from_the_learned_potential_A": [[5.76, 6.01, 7.04], [0.6, 4.77, 6.9], [2.1, 3.77, 6.96], [3.59, 5.54, 8.06], [0.25, 7.87, 8.33], [6.06, 3.55, 8.63], [1.83, 2.73, 8.38], [1.63, 1.83, 9.95], [4.84, 3.99, 9.97], [3.14, 0.82, 9.96], [6.22, 5.23, 10.35], [4.72, 7.98, 9.94], [1.45, 6.06, 10.02], [5.96, 1.96, 11.5], [2.74, 4.03, 11.46], [1.25, 7.08, 11.51], [4.45, 6.96, 11.45], [4.12, 6.04, 13.01], [0.9, -0.0, 13.01], [5.65, 5.03, 13.07], [2.43, 1.01, 13.07], [0.74, 4.03, 13.14], [3.96, 2.01, 13.14], [2.08, 6.04, 14.64], [5.3, -0.0, 14.64], [3.69, 3.02, 14.64], [0.48, 3.02, 14.64], [0.21, 2.01, 16.15], [3.42, 4.03, 16.15], [1.74, 1.01, 16.21], [4.95, 5.03, 16.21], [3.26, -0.0, 16.27], [0.05, 6.04, 16.27], [4.6, 2.01, 17.78], [1.39, 4.03, 17.78], [6.21, 7.04, 17.78], [3.0, 7.04, 17.78], [2.73, 6.04, 19.28], [5.94, -0.0, 19.28], [4.26, 5.03, 19.35], [1.04, 1.01, 19.35], [5.78, 4.03, 19.41], [2.57, 2.01, 19.41], [0.69, 6.04, 20.93], [3.89, 8.04, 20.9], [2.26, 3.0, 20.91], [5.62, 2.97, 20.88], [5.34, 1.95, 22.35], [1.97, 4.01, 22.41], [0.38, 0.88, 22.54], [3.52, 4.97, 22.51], [1.86, 7.85, 22.68], [5.04, 5.96, 22.46], [3.24, 1.9, 23.95], [0.01, 4.09, 24.11], [4.8, 6.95, 23.97], [1.56, 7.15, 24.39], [4.5, 0.04, 25.35], [6.16, 0.9, 25.26], [1.1, 2.09, 25.19], [5.91, 0.76, 48.69], [5.91, 4.79, 48.69], [2.83, 6.81, 48.07], [2.56, 2.78, 48.06], [4.69, 6.8, 49.1], [0.7, 2.77, 49.09], [2.7, 0.76, 46.36], [2.72, 4.8, 46.37], [5.18, 6.8, 46.86], [0.21, 2.78, 46.85], [1.2, 6.8, 46.66], [4.19, 2.78, 46.66], [5.93, 0.76, 44.71], [5.91, 4.8, 44.71], [2.2, 6.8, 44.65], [3.18, 2.78, 44.65], [4.53, 6.82, 44.68], [0.86, 2.79, 44.67], [2.7, 0.77, 42.63], [2.69, 4.79, 42.63], [5.51, 6.81, 42.63], [6.31, 2.78, 42.63], [1.34, 6.81, 42.63], [4.05, 2.78, 42.63], [5.91, 0.77, 40.61], [5.91, 4.79, 40.6], [2.29, 6.81, 40.6], [3.09, 2.78, 40.6], [4.56, 6.81, 40.6], [0.83, 2.78, 40.6], [2.7, 0.77, 38.58], [2.69, 4.79, 38.58], [5.51, 6.81, 38.58], [6.31, 2.78, 38.58], [1.34, 6.81, 38.58], [4.05, 2.78, 38.58], [5.91, 0.77, 36.56], [5.91, 4.79, 36.55], [2.29, 6.81, 36.55], [3.09, 2.78, 36.55], [4.56, 6.81, 36.55], [0.83, 2.78, 36.55], [2.7, 0.77, 34.53], [2.69, 4.79, 34.53], [5.51, 6.81, 34.53], [6.31, 2.78, 34.53], [1.34, 6.81, 34.53], [4.05, 2.78, 34.53], [5.91, 0.77, 32.5], [5.91, 4.79, 32.5], [2.29, 6.81, 32.5], [3.09, 2.78, 32.5], [4.56, 6.81, 32.5], [0.83, 2.78, 32.5], [2.26, 0.83, 30.31], [3.25, 4.94, 30.54], [5.49, 6.8, 30.45], [6.23, 2.57, 30.51], [1.31, 6.63, 30.49], [4.02, 2.55, 30.49], [0.02, 0.72, 28.46], [5.48, 4.84, 28.4], [2.07, 6.72, 28.35], [3.25, 3.22, 28.4], [4.41, 7.14, 28.54], [1.02, 3.36, 28.89], [3.01, 0.88, 27.22], [3.36, 5.25, 25.44], [5.55, 6.87, 26.62], [1.03, 2.59, 26.94], [1.22, 6.23, 26.32], [4.39, 3.3, 26.51]], "relaxed_positions_A": [[5.76, 6.01, 7.04], [0.6, 4.77, 6.9], [2.1, 3.77, 6.96], [3.59, 5.54, 8.06], [0.25, 7.87, 8.33], [6.06, 3.55, 8.63], [1.83, 2.73, 8.38], [1.63, 1.83, 9.95], [4.84, 3.99, 9.97], [3.14, 0.82, 9.96], [6.22, 5.23, 10.35], [4.72, 7.98, 9.94], [1.45, 6.06, 10.02], [5.96, 1.96, 11.5], [2.74, 4.03, 11.46], [1.25, 7.08, 11.51], [4.45, 6.96, 11.45], [4.12, 6.04, 13.01], [0.9, 0.0, 13.01], [5.65, 5.03, 13.07], [2.43, 1.01, 13.07], [0.74, 4.03, 13.14], [3.96, 2.01, 13.14], [2.08, 6.04, 14.64], [5.3, 0.0, 14.64], [3.69, 3.02, 14.64], [0.48, 3.02, 14.64], [0.21, 2.01, 16.15], [3.42, 4.03, 16.15], [1.74, 1.01, 16.21], [4.95, 5.03, 16.21], [3.26, 0.0, 16.27], [0.05, 6.04, 16.27], [4.6, 2.01, 17.78], [1.39, 4.03, 17.78], [6.21, 7.04, 17.78], [3.0, 7.04, 17.78], [2.73, 6.04, 19.28], [5.94, 0.0, 19.28], [4.26, 5.03, 19.35], [1.04, 1.01, 19.35], [5.78, 4.03, 19.41], [2.57, 2.01, 19.41], [0.7, 6.04, 20.93], [3.89, 8.04, 20.9], [2.26, 3.0, 20.92], [5.6, 2.97, 20.88], [5.33, 1.95, 22.35], [1.99, 4.0, 22.42], [0.38, 0.88, 22.52], [3.53, 4.97, 22.53], [1.85, 7.84, 22.67], [5.05, 5.95, 22.48], [3.24, 1.89, 23.94], [0.0, 4.07, 24.11], [4.8, 6.96, 23.97], [1.58, 7.13, 24.38], [4.49, 0.03, 25.36], [6.13, 0.91, 25.29], [1.1, 2.06, 25.18], [5.89, 0.78, 48.71], [5.89, 4.81, 48.71], [2.81, 6.83, 48.09], [2.54, 2.81, 48.08], [4.67, 6.82, 49.12], [0.68, 2.8, 49.11], [2.68, 0.79, 46.38], [2.7, 4.82, 46.39], [5.16, 6.82, 46.88], [0.19, 2.8, 46.87], [1.18, 6.83, 46.68], [4.17, 2.8, 46.68], [5.91, 0.79, 44.73], [5.89, 4.83, 44.73], [2.18, 6.83, 44.67], [3.16, 2.81, 44.67], [4.51, 6.84, 44.7], [0.84, 2.81, 44.69], [2.68, 0.79, 42.65], [2.67, 4.82, 42.65], [5.49, 6.83, 42.65], [6.29, 2.81, 42.65], [1.32, 6.83, 42.65], [4.03, 2.81, 42.65], [5.89, 0.79, 40.63], [5.89, 4.82, 40.62], [2.27, 6.83, 40.62], [3.07, 2.81, 40.62], [4.54, 6.83, 40.62], [0.81, 2.81, 40.62], [2.68, 0.79, 38.6], [2.67, 4.82, 38.6], [5.49, 6.83, 38.6], [6.29, 2.81, 38.6], [1.32, 6.83, 38.6], [4.03, 2.81, 38.6], [5.89, 0.79, 36.58], [5.89, 4.82, 36.57], [2.27, 6.83, 36.57], [3.07, 2.81, 36.57], [4.54, 6.83, 36.57], [0.81, 2.81, 36.57], [2.68, 0.79, 34.55], [2.67, 4.82, 34.55], [5.49, 6.83, 34.55], [6.29, 2.81, 34.55], [1.32, 6.83, 34.55], [4.03, 2.81, 34.55], [5.89, 0.79, 32.52], [5.89, 4.82, 32.52], [2.27, 6.83, 32.52], [3.07, 2.81, 32.52], [4.54, 6.83, 32.52], [0.81, 2.81, 32.52], [2.23, 0.88, 30.31], [3.27, 4.98, 30.55], [5.49, 6.81, 30.49], [6.22, 2.61, 30.55], [1.32, 6.66, 30.47], [4.0, 2.58, 30.5], [-0.04, 0.74, 28.48], [5.47, 4.81, 28.39], [2.09, 6.72, 28.34], [3.23, 3.22, 28.42], [4.42, 7.11, 28.56], [0.98, 3.33, 28.86], [3.09, 0.88, 27.25], [3.36, 5.28, 25.38], [5.58, 6.89, 26.63], [1.05, 2.52, 26.93], [1.22, 6.22, 26.32], [4.34, 3.33, 26.49]], "largest_force_eV_per_A": 0.021}, "notes_on_the_results": {"warnings": ["BaCu₂O₂'s bare levels, and so the dipole, are those of its partly filled plane, and may be far from a real surface's. So may the line-up, where the crystals hardly bond.", "The joined cell has rearranged, moving an atom of Ag in AgCuS by 1.3 Å, and another search could end elsewhere.", "The crystals have begun to react or mix, and the values include that. These atoms have lost at least half of their shortest bonds to their own crystal, and are bonded to the other: 1 Cu of AgCuS (from S to O).", "Alone, the slab of BaCu₂O₂ has rearranged, moving an atom of Cu by 1.2 Å. Its bare levels are that slab's, and the work is measured against it."]}, "run_times": ["structure search with the learned potential PET-MAD and D3 (132 atoms): 326 s on 16 vCPUs (AMD EPYC).", "r²SCAN+rVV10 potentials and edges of a bulk crystal in our DFT code, 2 runs (6 to 10 atoms): 6 to 9 s each on 16 vCPUs (AMD EPYC).", "HSE06 band edges of a bulk crystal in our DFT code, 2 runs (6 to 10 atoms): 7 to 13 s each on 16 vCPUs (AMD EPYC).", "r²SCAN+rVV10 relaxation of a slab in our DFT code, 3 runs (60 to 132 atoms): 54 to 582 s each on 16 vCPUs (AMD EPYC, Intel Xeon).", "r²SCAN+rVV10 single point of a slab in our DFT code, 3 runs (60 to 132 atoms): 56 to 698 s each on 16 vCPUs (Intel Xeon)."]}